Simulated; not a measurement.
{"reaction": "Mo(MeCp)(CO)(NO) + cyclo[NHSiH2NHSiH2] → MoH(cyclo[NSiH2NHSiH2])(MeCp)(CO)(NO)", "site": "cyclo[NHSiH2NHSiH2] stands for a silazane ring of two Si. The surface is silicon nitride.", "fragment": "Mo(MeCp)(CO)(NO) is a fragment of the precursor Mo(MeCp)(CO)2(NO), and the cost of making it is left out.", "what": "Oxidative addition. It breaks H–N, and makes Mo–H and Mo–N.", "abbreviations": {"MeCp": "methylcyclopentadienyl, C6H7"}, "about": "In area-selective deposition, unwanted growth often starts at a few sites or flaws of the surface that should stay bare. This is one first reaction at such a site, of a precursor, a fragment of one, an inhibitor, a co-reactant or a by-product. The second reactant is a small molecule that stands for one site of a surface, and its other groups only cap the bonds that would go on into the solid. It's free in the gas, so it lacks the solid's stiffness, crowding and neighbouring sites, and a cap that bends round and binds can set a value or a trend. Each molecule is taken as a monomer, though some dimerise, as many of Al's do. The entropies and rates are those of two free molecules, so they don't give a chance of sticking to a surface. The reaction was listed by rule, so the same pair may react faster in another way, and its molecules may never have been made. A complex may be held by a cap, and needn't be the lowest. Formulas show which atoms were joined at the start, and no multiple bonds.", "method": {"program": "PySCF 2.15.1, in Gaussian basis sets with density fitting. Elements beyond Kr have scalar-relativistic core potentials, and lighter ones no relativity.", "search": "The learned potential OrbMol-v2 searched each molecule's shapes, conformers and spins. It sought the path from random guesses with the bonds half made, and by drawing the free molecules together, and followed each saddle down on both sides. Isomers of one complex are taken to interconvert freely.", "structures": "The lowest few forms of each molecule and the lowest path's saddles were relaxed in ωB97X-D3(BJ), in def2-TZVP with def2-SVP on C and H. So were that path's intermediates, and the reactants' complex and the deepest one where the potential binds them by over 34 kJ/mol, in one whole spin. That functional also gave the harmonic vibrations (by finite differences), the dipoles, the Mayer bond orders and the Hirshfeld charges, whose free atoms are spherical, spin-restricted Hartree–Fock ones.", "energies": "Single points on those structures in def2-TZVPD, with no counterpoise correction. ωB97M-V is the main method, and each molecule has the spin that is lowest in it. Open shells are unrestricted, and so is a singlet saddle, pair's complex or molecule with a partly filled d shell, where ωB97X-D3(BJ) finds that lower. Those states were tested for stability only in that functional, from which the others start. The d⁰ molecules of Cr, Ru and Os were tested too, unless a doubt says otherwise, but are taken as open shells only where all four functionals prefer that by 8 kJ/mol or more, since exact exchange favours it. Other singlet molecules are restricted and untested. r²SCAN has no exact exchange, and usually puts barriers too low. Spin–orbit coupling is left out, but for the levels of free O, OH and halogen atoms, which are from separate first-order PBE0 runs in our DFT code.", "thermal_terms": "Ideal gases at 1 bar, of rigid rotors with unscaled harmonic vibrations, each in one conformer. The entropy of modes under about 100 cm⁻¹ is damped by Grimme's formula. All the methods share these terms.", "rates": "Transition-state theory from the free reactants over each saddle, with Eckart's tunnelling. That is in series with their meeting, as hard spheres 5 Å across, and with the products' parting, by detailed balance with such a meeting (or for a single product, with its falling apart at kT/h). They're forward rates, in the limit of high pressure, with any complex in a steady state. An error of 10 kJ/mol changes one eightfold at 300 °C. The shared entropies' error can be tenfold too, and isn't in the spread."}, "known_errors": ["Against measurements on small molecules, ωB97M-V missed three of our five marks. Its reaction enthalpies are off by 7 kJ/mol on average (8%) in 27 cases with no transition metal, which passed, and by 20 (24%) in 14 with one, which missed. Its 16 rates of abstraction are off threefold on average, which passed. Its 12 other rates are off twentyfold, and their changes between like cases by 106%, which missed. The worst are its only two of transition metals: Ti(NMe2)4 with NH3 is ten million times too slow, for no known reason, and Fe(CO)4 with H2, which changes spin, 20,000 times too fast. Its 20 activation energies are off by 7 kJ/mol (42%), which missed. In that order CCSD(T), which lacks that Ti case, is off by 6%, 16%, elevenfold, eightfold and 21%. Four more cases have no calculated rate. Nearly all the rates are of silanes and germanes, and none is of Mo, W, Ru, Rh or Ir, nor of an exchange between centres, a silylation, an addition to an oxo or a transfer of O.", "In 47 random cases with a rate, most of them small, a separate search from other random starts gave one over ten times higher in 1 (2%), by 300,000 times, and over ten times lower in 2.", "DFT refines only the potential's lowest saddle for a stage, unless that fails. ", "No site's model was checked against a measurement on a surface. So a small difference between two sites may be chance."], "molecules": {"Mo(MeCp)(CO)(NO)": {"spin": "singlet", "other_spins_over_it_kJ_mol": {"triplet": {"ωB97M-V": 20.3, "PW6B95-D3(BJ)": 29.6, "PBE0-D3(BJ)": 20.4, "r²SCAN-D4": 22.7}}, "charges_e": ["Mo +0.43"], "dipole_D": 4.03, "symmetry_number": 1}, "cyclo[NHSiH2NHSiH2]": {"spin": "singlet", "reacting_bonds": ["H–N 1.00 Å, order 0.96"], "dipole_D": 0.0, "symmetry_number": 4}, "MoH(cyclo[NSiH2NHSiH2])(MeCp)(CO)(NO)": {"spin": "singlet", "reacting_bonds": ["Mo–H 1.69 Å, order 0.77", "Mo–N 2.07 Å, order 0.77"], "charges_e": ["Mo +0.50"], "dipole_D": 3.53, "symmetry_number": 1}}, "the_parted_bond_in_the_product": "H–N 3.52 Å, order 0.00", "reaction_enthalpy_at_298_K_kJ_mol": {"ωB97M-V": -84.4, "PW6B95-D3(BJ)": -79.7, "PBE0-D3(BJ)": -85.6, "r²SCAN-D4": -92.9, "range": "13.2 kJ/mol, 15% of their mean size", "signs": "agree"}, "of_which_zero_point_kJ_mol": -2.2, "reaction_entropy_at_298_K_J_mol_K": -179.7, "ωB97M-V_reaction_free_energy_at_1_bar_kJ_mol": {"100 °C": -16.5, "200 °C": 2.7, "300 °C": 21.9, "400 °C": 41.0}, "paths": [{"whole_spin": "singlet", "tries": 296, "path": "The lowest found. A lower one may exist.", "stages": [{"saddle_between": "the reactants' complex and the product, by descents on the potential, whose saddle is like this one", "imaginary_mode_cm-1": "1206i", "enthalpy_over_the_free_reactants_at_298_K_kJ_mol": {"ωB97M-V": -13.4, "PW6B95-D3(BJ)": -17.0, "PBE0-D3(BJ)": -33.1, "r²SCAN-D4": -40.5, "range": "27.1 kJ/mol, 104% of their mean size", "signs": "agree"}, "of_which_zero_point_kJ_mol": -7.9, "entropy_at_298_K_J_mol_K": -171.4, "parting": ["H–N 1.52 Å, order 0.17"], "forming": ["Mo–H 1.72 Å, order 0.56", "Mo–N 2.13 Å, order 0.50"], "other_bonds_between_the_two": ["C–H 1.74 Å, order 0.21"], "charge_on_the_first_reactants_atoms_e": 0.19, "structure_Å": "Mo 0.00 0.00 0.00; C -0.55 2.38 -2.41; H -1.62 2.45 -2.18; H -0.22 3.36 -2.79; H -0.41 1.64 -3.21; C 0.25 2.02 -1.19; C 1.50 1.34 -1.18; H 2.02 0.94 -2.06; C 1.98 1.29 0.17; H 2.92 0.84 0.51; C 1.02 1.92 0.99; H 1.06 2.01 2.07; C -0.05 2.36 0.16; H -0.94 2.91 0.49; C -1.62 -0.37 -1.00; O -2.59 -0.55 -1.61; N 0.68 -1.57 -0.47; O 1.23 -2.52 -0.88; N -0.62 -0.48 1.98; H -1.44 -0.61 0.71; Si -1.44 0.24 3.32; H -2.93 0.25 3.21; H -1.04 1.64 3.64; N -0.75 -0.98 4.33; H -0.80 -1.18 5.32; Si 0.09 -1.69 2.99; H -0.27 -3.09 2.65; H 1.58 -1.63 3.07"}], "lowest_complexes_found": [{"what": "the reactants' complex", "enthalpy_over_the_free_reactants_at_298_K_kJ_mol": {"ωB97M-V": -162.0, "PW6B95-D3(BJ)": -163.4, "PBE0-D3(BJ)": -176.6, "r²SCAN-D4": -174.2, "range": "14.6 kJ/mol, 9% of their mean size", "signs": "agree"}, "entropy_at_298_K_J_mol_K": -184.0, "parting": ["H–N 1.00 Å, order 0.95"], "forming": ["Mo–H 4.12 Å, order 0.00", "Mo–N 3.60 Å, order 0.00"], "other_bonds_between_the_two": ["Mo–Si 2.53 Å, order 0.68", "Mo–H 1.72 Å, order 0.54", "C–Si 2.60 Å, order 0.15"], "charge_on_the_first_reactants_atoms_e": 0.15}]}], "rates": {"°C": [100, 200, 300, 400], "log10_rate_constant_cm3_per_molecule_and_s": {"ωB97M-V": [-13.6, -14.0, -14.2, -14.3], "PW6B95-D3(BJ)": [-13.1, -13.6, -13.8, -14.0], "PBE0-D3(BJ)": [-10.9, -11.8, -12.4, -12.7], "r²SCAN-D4": [-10.0, -11.0, -11.7, -12.2], "range": [3.6, 3.0, 2.5, 2.1]}, "ωB97M-V_log10_chance_per_collision": [-4.1, -4.4, -4.7, -4.8], "ωB97M-V_limited_at_300_°C_by": "a saddle", "ωB97M-V_tunnelling_factor_at_the_highest_saddle": [1.0, 1.0, 1.0, 1.0]}, "doubts": ["Some of these results are doubtful; see the notes after them."], "notes_on_the_results": {"doubts": ["cyclo[NHSiH2NHSiH2] has an imaginary mode, of 164i cm⁻¹, which is counted as real. A lower structure may lie near.", "Its highest saddle lies below the free reactants in electronic energy, where transition-state theory overstates the rate. No barrier was sought on the way into the complex before it.", "At 100 °C and 1 bar a complex's free energy in ωB97M-V is 76 kJ/mol under both the free reactants' and the products'. So once collisions have cooled it the pair can be held there, and the products may come far more slowly than this rate, which counts only free reactants.", "The product's values are for its lowest isomer, whose new ligands are 138° apart. The path may end in a higher isomer that has them side by side, and no way between the two was sought."]}, "run_times": ["search over shapes, conformers and spins, with the learned potential OrbMol-v2, 2 runs (10 to 18 atoms): 28 to 96 s each on 4 vCPUs (AMD EPYC, Intel Xeon).", "ωB97X-D3(BJ) relaxations and vibrations, and single points in four functionals, in PySCF (18 atoms): 7,595 s on 16 vCPUs (AMD EPYC).", "ωB97X-D3(BJ) relaxations and vibrations, and single points in four functionals, in PySCF (10 atoms): 187 s on 8 vCPUs (AMD EPYC).", "search over shapes, conformers and spins, with the learned potential OrbMol-v2 (28 atoms): 248 s on 16 vCPUs (AMD EPYC).", "ωB97X-D3(BJ) relaxations and vibrations, and single points in four functionals, in PySCF (28 atoms): 10,225 s on 32 vCPUs (AMD EPYC).", "search for a reaction's path, with the learned potential OrbMol-v2, 3 runs (28 atoms): 1,385 to 1,625 s each on 16 vCPUs (AMD EPYC).", "ωB97X-D3(BJ) saddle search and vibrations, and single points in four functionals, in PySCF (28 atoms): 6,002 s on 32 vCPUs (AMD EPYC).", "ωB97X-D3(BJ) relaxation of a complex, its vibrations, and single points in four functionals, in PySCF (28 atoms): 5,860 s on 32 vCPUs (AMD EPYC)."]}